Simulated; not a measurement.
{"formula": "Fr2NaGaF6", "space_group": "R-3m", "property": "orbital make-up of the electronic states", "method": {"name": "r²SCAN, with Löwdin's projections of the states", "program": "our DFT code", "known_error": "In our tests on 61 crystals, our DFT code and VASP agreed within 0.05 eV on a centre and 1 point on a share nine times in ten, but another choice of orbitals often changes a share by 10 to 60% of itself, and typically moves a centre by 0.1 eV, or by 0.3 for an early metal's d and 0.7 for a metal's p."}, "notes": ["Our DFT code projects the states on free atoms' orbitals, made orthogonal by Löwdin's method, and our own script averages over energy, so counts and shares are approximate.", "A shell's centre is the mean energy of the middle 80% of its filled states, over all its element's atoms, and its marks are the means around their 10% and 90% points. Its count includes its share of the bonds, so a formally empty shell has one too.", "What a shell has below the lowest energy that is counted, as in the 2s bands of N, O and F, is left out, so its count can be short.", "Energies are from the valence-band top, and states are counted down to −12 eV, or −17 for Ga 4s. A shell may have gaps between its marks, so its centre is a mean and needn't be a level. Weight in a distant band can pull a mark far out, and the centre too.", "The shares of the highest filled and the lowest empty state are means over any states that are degenerate with them. Those within 0.3 eV can differ, since a flatter band nearby can outweigh that state.", "The values leave out spin–orbit coupling.", "The remaining notes are on the crystal's structure and ground state.", "Nearly all the compounds of Fr from which the hull is built are copies of like elements' compounds, so a missing competing phase is likelier than usual.", "The gap of a halide in r²SCAN is typically 25 to 35% too narrow, by our tests.", "With spin–orbit coupling a gap in r²SCAN is usually too narrow, so it needn't be nearer the real one than the gap without."], "caution": "Some of these results are doubtful; see the notes after them.", "structure": {"cell": {"a": 6.337, "c": 30.437}, "sites": [["Fr", "6c", 0, 0, 0.128], ["Fr", "6c", 0, 0, 0.2819], ["Na", "6c", 0, 0, 0.4029], ["Ga", "3a", 0, 0, 0], ["Ga", "3b", 0, 0, 0.5], ["F", "18h", 0.1382, 0.8618, 0.4622], ["F", "18h", 0.1441, 0.8559, 0.0356]], "relaxed_in": "r²SCAN", "starting_structure": "a guess, made by putting other elements into another crystal's structure, with its cell estimated from like compounds, by learned potentials and a fit to DFT's volumes"}, "values": {"filled_shells": {"Ga 4s": {"electrons_per_atom": 0.4, "centre_eV": -4.41, "lower_mark_eV": -4.5, "upper_mark_eV": -4.0}, "Ga 4p": {"electrons_per_atom": 0.6, "centre_eV": -2.63, "lower_mark_eV": -3.6, "upper_mark_eV": -1.9}, "F 2p": {"electrons_per_atom": 5.7, "centre_eV": -0.99, "lower_mark_eV": -3.2, "upper_mark_eV": -0.2}}, "shares_within_0.3_eV_of_the_valence_band_top_percent": {"F 2p": 93, "the rest": 7}, "shares_within_0.3_eV_of_the_conduction_band_bottom_percent": {"Ga 4s": 11, "F 2p": 5, "the rest": 83}, "shares_of_the_highest_filled_state_percent": {"F 2p": 88, "the rest": 12}, "shares_of_the_lowest_empty_state_percent": {"Ga 4s": 10, "F 2p": 4, "the rest": 86}}, "ground_state": {"method": "r²SCAN", "program": "our DFT code", "energy_above_hull_meV_per_atom": 0, "magnetic_order": "none"}, "notes_on_the_results": {"notes": ["The rest of the states lies in shells that aren't named, such as most elements' outer s, or in no orbital, as between the atoms. At the conduction-band bottom it is so large that the named shells are a poor description. Most metals' empty p shells aren't projected on, so their neighbours' counts and shares take in part of that weight."]}, "run_times": {"this_property": ["Our DFT code, r²SCAN single point with density of states (20 atoms, 5×5×5 k-mesh, 10×10×10 k-mesh for the density of states): 49 s on 16 vCPUs (Intel Xeon)."]}}